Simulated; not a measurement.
{"series": "Cd in conducting borides, oxides and phosphides, on a non-metal's site", "what_changes": "the host", "about": "These values are gathered from the members' own records, and the series may have further members that aren't given here. A pair of members is compared in the methods that have both. The methods disagree on it if two put it in opposite orders, each by more than any stated margin, and it's otherwise too close to tell if one is within that margin. Signs are counted likewise. A percentage is null where the mean size is within the margin. Agreement between methods doesn't show that they're right.", "quantities": [{"quantity": "the solution energy from the guest's element, with the replaced atom going to its own pure element, in eV", "methods_and_checks": [{"for": ["TiB₂ (B site)", "ZrB₂ (B site)", "NbB₂ (B site)", "MoP (P site)", "HfB₂ (B site)", "TaB₂ (B site)", "IrO₂ (O site)"], "about": "Calculated in the DFT code at 0 K, at r²SCAN's structures, which began from a learned potential's search. The other methods are single points. These solution energies haven't been checked against measurements."}, {"for": ["RuO₂ (O site)"], "about": "The other methods are single points. These solution energies haven't been checked against measurements."}], "members": [{"member": "TiB₂ (B site)", "note": "Its own record lists a doubt.", "r²SCAN": 8.38, "PBEsol": 8.18, "RPBE": 8.24, "optB86b-vdW": 8.15}, {"member": "ZrB₂ (B site)", "note": "Its own record lists a doubt.", "r²SCAN": 6.34, "PBEsol": 6.25, "RPBE": 6.42, "optB86b-vdW": 6.27}, {"member": "NbB₂ (B site)", "note": "Its own record lists a doubt.", "r²SCAN": 6.48, "PBEsol": 6.43, "RPBE": 6.55, "optB86b-vdW": 6.37}, {"member": "MoP (P site)", "r²SCAN": 4.03, "PBEsol": 3.97, "RPBE": 3.87, "optB86b-vdW": 3.83}, {"member": "RuO₂ (O site)"}, {"member": "HfB₂ (B site)", "note": "Its own record lists a doubt.", "r²SCAN": 7.07, "PBEsol": 6.89, "RPBE": 6.99, "optB86b-vdW": 6.89}, {"member": "TaB₂ (B site)", "note": "Its own record lists a doubt.", "r²SCAN": 6.79, "PBEsol": 6.68, "RPBE": 6.75, "optB86b-vdW": 6.61}, {"member": "IrO₂ (O site)", "r²SCAN": 6.29, "PBEsol": 6.51, "RPBE": 5.8, "optB86b-vdW": 6.41}]}]}